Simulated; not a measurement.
{"property": "how strain changes a point defect's energies", "host": "wurtzite AlN", "formula": "AlN", "defect": "Mg on a site of Al paired with an interstitial H", "symbol": "Mg_Al–H_i", "method": "Plane-wave PAW DFT, in a supercell of 300 sites with one k-point at Γ, Gaussian smearing of 0.01 eV and no symmetry, at 0 K and without vibrations, dispersion or spin–orbit coupling. Each charge starts from its own lowest site, structure and spin, which a search of many sites, rebonded shapes and random moves had found in r²SCAN and HSE06, without strain and with an older build. HSE06 relaxed the atoms to 0.005 eV/Å without strain, and to 0.01 at each strain of the series. DD-r²SCAN, r²SCAN and HSEsol each moved the atoms again, without strain. Each method has its own lattice and elastic constants, and its cutoff's middle is 510 eV in HSE06, 570 eV in DD-r²SCAN, 570 eV in r²SCAN and 570 eV in HSEsol. DD-r²SCAN is a dielectric-dependent global hybrid on r²SCAN, whose 23.6% of exact exchange is the inverse of r²SCAN's optical permittivity. G₀W₀ gives only the slope of the host's gap, on r²SCAN's orbitals and lattice and among 6×6×2 k-points, and warned that its gap or screening isn't converged. Each relaxed cell was searched for lower electronic states, with an open shell's net spin held. A strained one starts from the unstrained structure and magnetic order, so another form may come lower under strain. Dipoles come from the stress less the perfect supercell's, averaged over the defect's own symmetry. Charged formation energies have Kumagai and Oba's correction, with r²SCAN's static permittivity and its slope in the strain. Their dipoles take the band edge's own slope, in place of the program's estimated offset.", "known_error": "Against measurements, and as a share of their mean size, HSE06 missed the volumes of 12 dopants in Si, Ge, GaAs and diamond by 20% on average, the pressure shifts of 16 levels in Si, Ge, GaAs and InP by 19%, and the traceless dipoles of 6 defects in Si and diamond by 26%, with every clear sign right. Most of those levels' shifts are largely the band's own. No other host was checked, and so no oxide or nitride.", "definitions": "Strain and stress are positive in tension. The conventional cell's a lies along x and its b in the plane of x and y, and tensors are listed as xx, yy, zz, yz, xz and xy. The elastic dipole is minus the formation energy's slope in the strain, with the atoms' chemical potentials fixed. The relaxation volume is that energy's slope in the pressure, where 1 Å³ is 6.24 meV/GPa. It's the crystal's change of volume at a fixed number of sites. An atom's listed neighbours are only its nearest, and may leave out bonds that are over about a tenth longer. A charged defect's values depend on where its electrons go, and have the Fermi level tied to the valence band's top unless they name the conduction band. Where a strain splits either edge, dipoles and slopes take its mean, while the series takes the highest valence state and the lowest conduction one. Under biaxial strain the crystal is a film on the named plane with a free face, and under uniaxial stress a bar along the named direction with free sides, both by linear elasticity. Slopes are for the printed orientation under each equivalent plane or direction. The series takes at each sign the one that lowers the energy most, as if the defect could turn. Each charge is oriented and turned by itself, so the difference of two charges' printed slopes needn't be a level's. The values hold only for the printed form and its copies under the host's symmetry. Any form on an unlike site or along an unlike bond (basal instead of along c, or the reverse) wasn't strained, though it can lie close in energy and have slopes of the other sign.", "notes": ["At the charge -2: In the search this pair lay above its separated parts at every Fermi level, so it isn't bound, and would last only while they can't move.", "r²SCAN has no value for the charge +1, since its spin was shared out differently."], "host_crystal": {"space_group": "P6_3mc", "a_b_c_Å": {"HSE06": [3.105, 3.105, 4.968], "DD-r²SCAN": [3.094, 3.094, 4.951], "r²SCAN": [3.107, 3.107, 4.979], "HSEsol": [3.093, 3.093, 4.946]}, "volume_per_atom_Å3": {"HSE06": 10.37, "DD-r²SCAN": 10.26, "r²SCAN": 10.41, "HSEsol": 10.25}, "bulk_modulus_GPa": {"HSE06": 212, "DD-r²SCAN": 220, "r²SCAN": 210, "HSEsol": 217}, "elastic_constants_in_HSE06_GPa": {"C11": 406, "C12": 140, "C13": 110, "C33": 381, "C44": 123, "C66": 133}, "band_gap_eV": {"HSE06": 5.62, "DD-r²SCAN": 6.79, "r²SCAN": 4.91, "HSEsol": 5.69}, "gap_under_pressure_meV_per_GPa": {"HSE06": 43.7, "DD-r²SCAN": 43.8, "r²SCAN": 42.1, "HSEsol": 42.6, "G₀W₀": 47.5}, "dipole_to_add_per_unit_charge_for_the_conduction_band_in_HSE06_eV": [12.2, 12.2, 4.4, 0.0, 0.0, 0.0]}, "states": [{"charge": 1, "net_spin_μB": 1, "structure_in_HSE06": {"point_group_within_0.04_Å": "m", "in_words": "One H lies between the sites, with 1 N at 1.03 Å. One Mg has 3 N at 1.98 to 2.07 Å and 1 N at 2.23 Å, and lies 0.16 Å from a site of Al, which in the perfect crystal has 4 neighbours at a mean 1.89 Å. The largest moments, in μB, are 0.54 on N.", "nearest_atoms_Å": ["Mg 1.29 0.74 0.41", "H -1.29 -0.74 -0.41", "N -0.44 -0.25 -0.11", "N 2.97 -0.20 -0.04", "N 1.31 2.67 -0.04", "N 1.33 0.77 2.64"]}, "Bader_charges_and_volumes_in_HSE06": "H +0.37 e and 2.0 Å³; Mg +1.69 e and 5.1 Å³; the perfect host's Al +2.48 e and 3.7 Å³; the perfect host's N -2.48 e and 17.0 Å³", "elastic_dipole_eV": {"HSE06": [7.3, 9.3, 12.3, 0.1, 0.1, -1.7], "DD-r²SCAN": [7.7, 9.7, 13.0, 0.0, 0.1, -1.7], "HSEsol": [7.1, 9.1, 12.1, 0.1, 0.2, -1.7]}, "relaxation_volume_Å3": {"HSE06": 7.4, "DD-r²SCAN": 7.5, "HSEsol": 7.1}, "relaxation_volume_with_the_Fermi_level_at_the_conduction_band_Å3": {"HSE06": 14.4, "DD-r²SCAN": 14.5, "HSEsol": 14.0}, "slopes_of_the_formation_energy": {"meV_per_%_of_biaxial_strain": {"(0 0 1)": {"HSE06": -95, "DD-r²SCAN": -101, "HSEsol": -89}}, "meV_per_%_of_strain_under_uniaxial_stress": {"[1 0 0], [1 1 0]": {"HSE06": -21, "DD-r²SCAN": -23, "HSEsol": -19}, "[0 1 0]": {"HSE06": -59, "DD-r²SCAN": -62, "HSEsol": -57}}}}, {"charge": 0, "net_spin_μB": 0, "structure_in_HSE06": {"point_group_within_0.1_Å": "m", "in_words": "One H lies between the sites, with 1 N at 1.03 Å. One Mg has 4 N at 2.00 to 2.14 Å, and lies on a site of Al, which in the perfect crystal has 4 neighbours at a mean 1.89 Å.", "nearest_atoms_Å": ["Mg 1.31 0.76 0.48", "H -1.31 -0.76 -0.48", "N -0.46 -0.27 -0.17", "N 2.96 -0.21 -0.12", "N 1.30 2.67 -0.12", "N 1.29 0.75 2.52"]}, "Bader_charges_and_volumes_in_HSE06": "H +0.35 e and 2.0 Å³; Mg +1.69 e and 5.0 Å³", "elastic_dipole_eV": {"HSE06": [8.1, 9.9, 8.7, -0.5, -0.9, -1.5], "DD-r²SCAN": [8.4, 10.2, 8.8, -0.5, -0.9, -1.6], "r²SCAN": [8.1, 9.9, 8.6, -0.5, -0.9, -1.6], "HSEsol": [8.1, 9.8, 8.6, -0.5, -0.9, -1.5]}, "relaxation_volume_Å3": {"HSE06": 6.7, "DD-r²SCAN": 6.6, "r²SCAN": 6.8, "HSEsol": 6.5}, "slopes_of_the_formation_energy": {"meV_per_%_of_biaxial_strain": {"(0 0 1)": {"HSE06": -130, "DD-r²SCAN": -136, "r²SCAN": -132, "HSEsol": -127}}, "meV_per_%_of_strain_under_uniaxial_stress": {"[1 0 0], [1 1 0]": {"HSE06": -35, "DD-r²SCAN": -37, "r²SCAN": -36, "HSEsol": -33}, "[0 1 0]": {"HSE06": -69, "DD-r²SCAN": -72, "r²SCAN": -70, "HSEsol": -68}}}}, {"charge": -2, "net_spin_μB": 0, "structure_in_HSE06": {"point_group_within_0.1_Å": "m", "in_words": "One H lies between the sites, with 3 Al at 1.75 to 1.76 Å. One Mg has 4 N at 2.02 to 2.06 Å, and lies on a site of Al, which in the perfect crystal has 4 neighbours at a mean 1.89 Å.", "nearest_atoms_Å": ["H 0.77 -0.44 -0.92", "Mg -0.77 0.44 0.92", "Al 2.19 -1.26 -1.51", "Al -0.66 -1.29 -1.50", "Al 0.78 1.22 -1.50", "N -0.81 -1.50 0.36", "N 0.90 1.46 0.36", "N -2.45 1.41 0.30", "N -0.78 0.45 2.97"]}, "Bader_charges_and_volumes_in_HSE06": "H -0.86 e and 5.7 Å³; Mg +1.69 e and 4.8 Å³", "elastic_dipole_eV": {"HSE06": [18.7, 19.0, 1.8, -0.3, 0.5, 0.3], "DD-r²SCAN": [19.1, 19.5, 2.0, -0.3, 0.5, 0.3], "r²SCAN": [18.2, 18.6, 1.4, -0.3, 0.5, 0.3], "HSEsol": [18.8, 19.1, 1.2, -0.3, 0.5, 0.3]}, "relaxation_volume_Å3": {"HSE06": 9.4, "DD-r²SCAN": 9.3, "r²SCAN": 9.2, "HSEsol": 9.0}, "relaxation_volume_with_the_Fermi_level_at_the_conduction_band_Å3": {"HSE06": -4.6, "DD-r²SCAN": -4.7, "r²SCAN": -4.3, "HSEsol": -4.6}, "slopes_of_the_formation_energy": {"meV_per_%_of_biaxial_strain": {"(0 0 1)": {"HSE06": -367, "DD-r²SCAN": -375, "r²SCAN": -361, "HSEsol": -371}}, "meV_per_%_of_strain_under_uniaxial_stress": {"[1 0 0], [0 1 0]": {"HSE06": -128, "DD-r²SCAN": -131, "r²SCAN": -126, "HSEsol": -128}, "[1 1 0]": {"HSE06": -135, "DD-r²SCAN": -138, "r²SCAN": -133, "HSEsol": -135}}}}], "levels": [{"transition": "(+1/0)", "above_the_valence_band_eV": {"HSE06": 0.12, "DD-r²SCAN": 0.59, "HSEsol": 0.09}, "growth_of_its_distance_from_the_valence_band_meV_per_GPa": {"HSE06": -4, "DD-r²SCAN": -5, "HSEsol": -4}, "growth_of_its_distance_from_the_conduction_band_meV_per_GPa": {"HSE06": 48, "DD-r²SCAN": 49, "HSEsol": 46}}, {"transition": "(0/-2)", "above_the_valence_band_eV": {"HSE06": 3.99, "DD-r²SCAN": 4.51, "r²SCAN": 3.37, "HSEsol": 4.02}, "growth_of_its_distance_from_the_valence_band_meV_per_GPa": {"HSE06": 8, "DD-r²SCAN": 8, "r²SCAN": 8, "HSEsol": 8}, "growth_of_its_distance_from_the_conduction_band_meV_per_GPa": {"HSE06": 35, "DD-r²SCAN": 35, "r²SCAN": 34, "HSEsol": 35}}], "agreement_of_the_methods": "Each of the defect's volumes and slopes has 3 to 4 methods. Of the 18 that aren't close to zero, they agree on every sign, and their range is a median 6% of the largest size. They agree on the order of the charges' volumes.", "series_in_HSE06": {"hydrostatic_pressure": {"volume_change_%": [-1.5, 0.0, 1.5], "pressure_GPa": [3.27, 0.0, -3.08], "band_gap_eV": [5.761, 5.623, 5.485], "charge_+1": {"change_in_formation_energy_meV": [147, 0, -147], "the_same_at_the_conduction_band_meV": [285, 0, -284], "mean_distance_from_H_to_its_1_nearest_N_Å": [1.028, 1.028, 1.029], "mean_distance_from_Mg_to_its_3_nearest_N_Å": [1.998, 2.008, 2.019]}, "charge_0": {"change_in_formation_energy_meV": [134, 0, -133], "mean_distance_from_H_to_its_1_nearest_N_Å": [1.028, 1.028, 1.029], "mean_distance_from_Mg_to_its_4_nearest_N_Å": [2.032, 2.045, 2.058]}, "charge_-2": {"change_in_formation_energy_meV": [184, 0, -186], "mean_distance_from_H_to_its_3_nearest_Al_Å": [1.75, 1.756, 1.761], "mean_distance_from_Mg_to_its_4_nearest_N_Å": [2.024, 2.036, 2.048]}, "(+1/0)_above_the_valence_band_eV": [0.109, 0.122, 0.135], "(0/-2)_above_the_valence_band_eV": [4.016, 3.991, 3.965]}, "biaxial_strain_on_(0 0 1)": {"strain_%": [-2.0, -1.0, 0.0, 1.0, 2.0], "stress_GPa": [-10.51, -5.05, 0.0, 4.65, 8.92], "volume_change_per_unit_strain": 1.42, "band_gap_eV": [6.014, 5.84, 5.623, 5.405, 5.189], "rise_of_the_valence_top_beyond_its_mean_slope_meV": [28, -2, 0, -4, -15], "charge_+1": {"change_in_formation_energy_meV": [202, 89, 0, -101, -215], "the_same_at_the_conduction_band_meV": [593, 306, 0, -319, -649], "mean_distance_from_H_to_its_1_nearest_N_Å": [1.027, 1.028, 1.028, 1.029, 1.029], "mean_distance_from_Mg_to_its_3_nearest_N_Å": [1.981, 1.994, 2.008, 2.023, 2.04]}, "charge_0": {"change_in_formation_energy_meV": [246, 127, 0, -134, -274], "mean_distance_from_H_to_its_1_nearest_N_Å": [1.027, 1.028, 1.028, 1.029, 1.029], "mean_distance_from_Mg_to_its_4_nearest_N_Å": [2.016, 2.03, 2.045, 2.06, 2.076]}, "charge_-2": {"change_in_formation_energy_meV": [658, 368, 0, -365, -725], "mean_distance_from_H_to_its_3_nearest_Al_Å": [1.728, 1.742, 1.756, 1.77, 1.783], "mean_distance_from_Mg_to_its_4_nearest_N_Å": [2.01, 2.023, 2.036, 2.05, 2.064]}, "(+1/0)_above_the_valence_band_eV": [0.166, 0.16, 0.122, 0.089, 0.063], "(0/-2)_above_the_valence_band_eV": [4.196, 4.111, 3.991, 3.875, 3.765]}, "uniaxial_stress_along_[1 0 0]_unless_another_is_named": {"strain_%": [-1.0, 0.0, 1.0], "stress_GPa": [-3.53, 0.0, 3.35], "volume_change_per_unit_strain": 0.51, "band_gap_eV": [5.698, 5.623, 5.544], "charge_+1": {"direction": ["[1 0 0]", null, "[0 1 0]"], "change_in_formation_energy_meV": [18, 0, -61], "the_same_at_the_conduction_band_meV": [94, 0, -140], "mean_distance_from_H_to_its_1_nearest_N_Å": [1.028, 1.028, 1.028], "mean_distance_from_Mg_to_its_3_nearest_N_Å": [2.003, 2.008, 2.012]}, "charge_0": {"direction": ["[1 0 0]", null, "[0 1 0]"], "change_in_formation_energy_meV": [33, 0, -71], "mean_distance_from_H_to_its_1_nearest_N_Å": [1.028, 1.028, 1.028], "mean_distance_from_Mg_to_its_4_nearest_N_Å": [2.039, 2.045, 2.049]}, "charge_-2": {"direction": ["[1 0 0]", null, "[1 1 0]"], "change_in_formation_energy_meV": [127, 0, -135], "mean_distance_from_H_to_its_3_nearest_Al_Å": [1.751, 1.756, 1.762], "mean_distance_from_Mg_to_its_4_nearest_N_Å": [2.031, 2.036, 2.041]}, "(+1/0)_above_the_valence_band_eV": [0.136, 0.122, 0.112], "(0/-2)_above_the_valence_band_eV": [4.038, 3.991, 3.958]}}, "run_times": ["HSE06 relaxation and search for lower states of the perfect supercell, in the DFT code (300 atoms): 30 s on one H100.", "HSE06 relaxation and search for lower states, in the DFT code, 3 runs (301 atoms): 32 to 33 s each on one H200.", "HSE06 relaxations and searches for lower states under strain of the perfect supercell, in the DFT code, 5 runs (300 atoms): 50 to 97 s each on one H200.", "HSE06 relaxations and searches for lower states under strain, in the DFT code, 3 runs (301 atoms): 188 to 200 s each on one H200.", "DD-r²SCAN relaxation and search for lower states of the perfect supercell, in the DFT code (300 atoms): 43 s on one H200.", "DD-r²SCAN relaxation and search for lower states, in the DFT code, 3 runs (301 atoms): 41 to 43 s each on one H200.", "r²SCAN relaxation and search for lower states of the perfect supercell, in the DFT code (300 atoms): 66 s on 16 vCPUs (AMD EPYC).", "r²SCAN relaxation and search for lower states, in the DFT code, 3 runs (301 atoms): 79 to 236 s each on 16 vCPUs (AMD EPYC, Intel Xeon).", "HSEsol relaxation and search for lower states of the perfect supercell, in the DFT code (300 atoms): 36 s on one H200.", "HSEsol relaxation and search for lower states, in the DFT code, 3 runs (301 atoms): 40 to 44 s each on one H200."]}